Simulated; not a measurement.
{"formula": "GeAs2O4", "space_group": "P2_1/c", "property": "band gap", "method": {"name": "HSE06, without phonons or spin–orbit coupling, but for the values that name the coupling", "program": "dft", "known_error": "In our tests on 150 semiconductors to which it gave 1 to 4 eV, HSE06 missed the measured gap by 0.3 eV on average, and was up to about 1 eV too narrow in ionic ones."}, "notes": ["Coordinates of k are in the reciprocal axes of the conventional cell."], "structure": {"cell": {"a": 6.948, "b": 11.802, "c": 5.835, "beta": 110.27}, "sites": [["Ge", "4e", 0.0034, 0.1766, 0.4376], ["As", "4e", 0.2713, 0.5867, 0.7144], ["As", "4e", 0.3775, 0.1403, -0.0005], ["O", "4e", 0.1661, 0.703, 0.5212], ["O", "4e", 0.1737, 0.2269, 0.8097], ["O", "4e", 0.2173, 0.0172, 0.972], ["O", "4e", 0.4613, 0.1056, 0.7471]], "relaxed_in": "r²SCAN", "starting_structure": "a guess, made by putting other elements into another crystal's structure, and relaxing or resizing it with learned potentials"}, "values": {"band_gap_eV": 3.98, "gap_type": "indirect", "valence_top_at": "zone-boundary point k = (0.5, 0, 0)", "conduction_bottom_at": "zone-boundary point k = (0, 0.5, 0.5)", "least_direct_gap_eV": 4.22, "least_direct_gap_at": "zone-boundary point k = (0.5, 0, 0)", "band_gap_with_spin_orbit_eV": 3.97}, "ground_state": {"method": "r²SCAN", "program": "dft", "energy_above_hull_meV_per_atom": 147, "band_gap_eV": 3.28, "magnetic_order": "none"}, "notes_on_the_results": {"notes": ["The gap with spin–orbit coupling is HSE06's, less the 0.01 eV that the coupling takes from the gap in r²SCAN on this structure."]}, "run_times": {"this_property": ["HSE06 single point with band energies (28 atoms, 12 k-points, bands at 8 k-points): 27 s on 16 vCPUs (Intel Xeon).", "r²SCAN+SOC single point with band energies (28 atoms, 24 k-points, with a search for the band edges over many further k-points): 28 s on 16 vCPUs (AMD EPYC).", "Together these used 15 vCPU-minutes.", "Of these, the runs added for a study of the band edges with spin–orbit coupling (methods run: r²SCAN+SOC) used 7.5 vCPU-minutes.", "A calculation may also rest on runs that weren't added for it."]}}